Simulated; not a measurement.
{"formula": "KAc2TaO6", "space_group": "C2/m", "property": "effective masses", "method": {"name": "r²SCAN without spin–orbit coupling or phonons, as the bare bands' conductivity masses, averaged over each edge's carriers at 300 K", "program": "The DFT code and BoltzTraP2 26.3.1"}, "notes": ["A carrier's mass is the harmonic mean over directions.", "The distance to the next band is the least at one k-point, among the states within 0.1 eV of the edge.", "Spin–orbit coupling on its heavy atoms can change the masses markedly.", "Coordinates of k are in the reciprocal axes of the conventional cell.", "The remaining notes are on the crystal's structure and ground state.", "In a wide-gap oxide of Ti, V, Nb, Ta, Mo or W, the gap in r²SCAN is typically 0 to 15% below the measured edge of absorption, by our tests."], "caution": "Some of these results are doubtful; see the notes after them.", "structure": {"cell": {"a": 13.072, "b": 5.936, "c": 9.115, "beta": 106.22}, "sites": [["K", "4i", 0.1145, 0, 0.486], ["Ac", "4i", 0.1302, 0, 0.9263], ["Ac", "4i", 0.4091, 0, 0.7869], ["Ta", "4i", 0.3402, 0, 0.2976], ["O", "4g", 0, 0.2534, 0], ["O", "4i", 0.3185, 0, 0.4883], ["O", "8j", 0.0512, 0.2747, 0.7018], ["O", "8j", 0.2397, 0.2253, 0.1728]], "relaxed_in": "r²SCAN", "starting_structure": "a guess, made by putting other elements into another crystal's structure, and relaxing or resizing it with learned potentials"}, "values": {"electron_mass_mₑ": 1.9, "electron_masses_by_direction_mₑ": {"along b": 0.9, "at 19° from a": 3.0, "at 19° from the normal to the ab plane": 9.1}, "electron_density_of_states_mass_mₑ": 3.1, "effective_density_of_conduction_states_at_300_K_per_cm3": 1.4e+20, "conduction_bottom_at": "zone-boundary point k = (1, 0, −0.5)", "distance_to_the_next_conduction_band_eV": 0.16, "hole_mass_mₑ": 4.9, "hole_masses_by_direction_mₑ": {"along b": 2.5, "along a": 5.5, "normal to the ab plane": 36}, "hole_density_of_states_mass_mₑ": 9.9, "effective_density_of_valence_states_at_300_K_per_cm3": 7.8e+20, "valence_top_at": "near k = (0.75, 0, −0.63)", "distance_to_the_next_valence_band_eV": 0.01}, "ground_state": {"method": "r²SCAN", "program": "dft", "energy_above_hull_meV_per_atom": 0, "magnetic_order": "none"}, "notes_on_the_results": {"notes": ["The valence band comes within 0.02 eV of its top at the zone-boundary point k = (1, 0, −0.5) too."], "on_the_method": {"known_error": "We have no test on bands as narrow as its holes', whose masses depend strongly on the functional, and whose real carriers often hop as small polarons, while in our tests the electrons' masses of 12 semiconductors were 8% off HSE06's."}}, "run_times": {"this_property": ["r²SCAN single point with band energies, 5 runs (20 atoms, 30 k-points): from 18 s (bands at 53 k-points) to 74 s (bands at 256 k-points) on 16 vCPUs (Intel Xeon), summing to 4.5 min.", "r²SCAN single point with band energies (20 atoms, 30 k-points, bands at 2 k-points): 24 s on 4 vCPUs (Intel Xeon).", "BoltzTraP2, band interpolation and Boltzmann transport (20 atoms, 9 bands, 559 irreducible k-points): 6 s on 4 vCPUs (AMD EPYC).", "Together these used 74 vCPU-minutes."]}}